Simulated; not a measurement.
{"property": "binding of a point defect to a dislocation", "host": "Ag", "host_structure": "fcc", "dislocation": "1/2⟨110⟩ edge dislocation", "burgers_vector": "1/2⟨110⟩, 2.87 Å long", "line": "⟨112⟩", "glide_plane": "{111}", "defect": "Co in place of Ag", "series": ["Substitutes for Ag, and its vacancy, at the 1/2⟨110⟩ edge dislocation in Ag, by defect", "Co in place of Ag at the dislocations of Ag, by dislocation", "Substitutional Co at the 1/2⟨110⟩ edge dislocation in fcc elements, by host"], "definition": "The defect's energy in the perfect crystal less that at its best place found at the core, each over the same cell without it, so that a positive value means attraction. The defect is defined by the atoms added and removed, and may take any shape.", "cell": "A periodic cell of 744 atoms, 9.9 Å long along the line, has two straight dislocations of opposite sign. Each lies 25 Å from the nearest other, and the cell was strained to cancel its mean normal stresses across the line, which leaves shear stresses of up to 0.5 GPa. Like dislocations repeat every 45 Å on a glide plane, which makes a split or spread core narrower than a lone one. One dislocation takes the defect.", "method": "Plane-wave PAW DFT in our DFT code, at 0 K, with no vibrations or spin–orbit coupling. Every run has a cutoff of 330 eV (the middle of its fade, and below the program's default for many elements), with our DFT code's larger frozen core for Ag, and Gaussian smearing of 0.25 eV. PBEsol relaxed the structures, at its own lattice. The values in r²SCAN and RPBE are single points on those, scaled to each one's own volume. Each supercell's energy follows our DFT code's search for lower electronic states, magnetic ones included. The reference is a perfect supercell of 288 atoms with the same length along the line. Forces are under 0.02 eV/Å, with the atoms over 11 Å across the line from the defect held, on a 1×1×2 k-mesh that is shifted by a quarter step. Half-shifted meshes of 1×2×6 and 3×3×6 in the two cells, run from the same moments with no new search, change PBEsol's binding by -0.05 eV, which is added to each method's value. They also decide between places within 0.08 eV.", "search": "At the core the learned potential PET-OMat made 39 relaxations, from unlike sites and from random leaps. DFT relaxed 5 structures: the lowest of those and some sites picked for their strain or bonding. The perfect crystal was searched likewise, with 1 in DFT.", "known_errors": "This kind of calculation narrowly missed its check against measurements. r²SCAN gave 9 of 13 bindings within a factor of 1.5 (median error 18%), while H in Al, N in Fe, O in Ta and Ag in Al were 36 to 70% too weak. Differences between like cases had 13 of 16 signs right, but a median error of 53%, where 50% was allowed. That covers only the hosts Al, Fe, Ni, Cu, Ag, Ta and W. In a test with embedded-atom potentials, this cell bound a vacancy 16% more strongly in Al and 26% more strongly in Cu than a cell over twice as wide. In 5 DFT repeats, a line at least half as long again changed the binding by 0.015 eV (3%) on average. In 11 random cases, a search twice as wide and from another seed changed none by over 0.03 eV (3%). On nine bindings in Al, Cu, Mo and W, eight of them in smaller cells, r²SCAN in VASP differed by 0.012 eV (2%) on average, and by at most 0.035 eV (9%). On 27 in Al, Nb and Ta it differed by 0.029 eV (4%) on average, and most for Fe, whose moments differed too: by 0.12 eV (14%) in Ta, and by 0.23 eV in Nb, where our DFT code found no binding. In 58 tests of r²SCAN, PBEsol and RPBE on small cells, these settings gave forces within 0.5% of those at 600 eV with the default cores.", "binding_energy_eV": {"PBEsol": 0.12, "r²SCAN": 0.06, "RPBE": 0.06}, "agreement": "All find attraction. They span 0.06 eV, or 75% of their mean size.", "by_place": {"about": "PBEsol's binding at each unlike place that it relaxed, on the relaxations' mesh, plus the finer meshes' change of the best place's binding. So the other rows can be 0.1 eV off.", "columns": ["x from the core's middle (Å)", "y", "the clean site's volume (% over the crystal's)", "nearest atoms", "binding (eV)"], "rows": [[-5.4, -0.9, -2.0, "11 Ag at 2.65–2.89 Å", 0.12], [6.9, -0.9, -1.8, "11 Ag at 2.65–2.89 Å", 0.12], [-5.5, -3.2, -2.1, "12 Ag at 2.72–2.85 Å", 0.09], [18.1, -0.4, 0.0, "12 Ag at 2.80–2.83 Å", -0.01, "between the dislocations"], [-6.2, 1.6, 5.7, "12 Ag at 2.71–3.25 Å", -0.18]]}, "structures_in_PBEsol": {"about": "Of the main states. Atoms are given in Å from the guest, with z along the line, and at the core y normal to {111}. The crystal's nearest neighbours are 2.87 Å apart. A Löwdin charge depends on its basis, and suits only a comparison of the two places.", "clean_core": {"atoms_unlike_the_crystal's_by_common_neighbour_analysis_in_4.96_ang_of_line": {"hcp": 12, "other": 9}}, "at_the_core": {"ang_from_the_core's_middle": 5.5, "side": "the extra half-plane's (compressed)", "clean_site's_Voronoi_volume_percent_over_the_crystal's": -2.0, "nearest_atoms": "11 Ag at 2.65–2.89 Å", "ang_off_its_site": 0.06, "host_atoms_that_moved_over_0.3_bonds": 0, "Lowdin_charge_e": 0.12, "moment_added_to_the_cell_muB": 1.6, "guest's_Hirshfeld_moment_muB": 1.63, "atoms": ["Co 0.00 0.00 0.00", "Ag 2.64 0.07 -0.15", "Ag -2.65 0.18 0.14", "Ag 1.32 0.06 2.33", "Ag -1.33 0.10 -2.35", "Ag -0.65 2.37 1.17", "Ag 1.28 -2.29 -0.85", "Ag 0.83 2.35 -1.20", "Ag -1.47 -2.23 -0.76", "Ag -0.09 -2.28 1.65", "Ag 1.35 0.01 -2.55", "Ag -1.36 0.07 2.55", "Ag -2.22 2.53 -1.33", "Ag 2.42 2.44 1.30", "Ag 2.68 -2.33 1.59", "Ag -2.88 -2.21 1.76", "Ag -0.09 -2.32 -3.30"]}, "in_the_perfect_crystal": {"nearest_atoms": "12 Ag at 2.81–2.82 Å", "ang_off_its_site": 0.0, "host_atoms_that_moved_over_0.3_bonds": 0, "Lowdin_charge_e": 0.15, "moment_added_to_the_cell_muB": 1.6, "guest's_Hirshfeld_moment_muB": 1.69, "atoms": ["Co 0.00 0.00 0.00", "Ag 0.00 2.30 -1.62", "Ag 0.00 -2.30 1.62", "Ag 2.81 0.00 0.00", "Ag -2.81 0.00 0.00", "Ag -1.41 2.30 0.82", "Ag 1.41 2.30 0.82", "Ag 1.41 -2.30 -0.82", "Ag -1.41 -2.30 -0.82", "Ag 1.40 0.00 -2.44", "Ag -1.40 0.00 2.44", "Ag -1.41 0.00 -2.44", "Ag 1.41 0.00 2.44", "Ag -2.87 2.34 -1.65", "Ag 2.87 2.34 -1.65", "Ag 2.87 -2.34 1.65", "Ag -2.87 -2.34 1.65", "Ag 0.00 2.34 3.32", "Ag 0.00 -2.34 -3.32"]}}, "run_times": ["PBEsol relaxation of the host alone in the dipole's cell, with a search for lower electronic states, in our DFT code (744 atoms): 207 s on one H200.", "a search of a defect's sites and shapes, with the learned potential PET-OMat, 2 runs (288 to 744 atoms): 58 to 100 s each on 16 vCPUs (AMD EPYC).", "PBEsol relaxation of the defect in the dipole's cell, with a search for lower electronic states, in our DFT code, 5 runs (744 atoms): 221 to 234 s each on one H100.", "PBEsol single point of the host alone in the dipole's cell, on a finer mesh, in our DFT code (744 atoms): 48 s on one H100.", "PBEsol single point of the defect in the dipole's cell, on a finer mesh, in our DFT code, 3 runs (744 atoms): 289 to 315 s each on one H100.", "r²SCAN single point of the defect in the dipole's cell, with a search for lower electronic states, in our DFT code (744 atoms): 531 s on one H100.", "r²SCAN single point of the host alone in the dipole's cell, with a search for lower electronic states, in our DFT code (744 atoms): 300 s on one H100.", "RPBE single point of the defect in the dipole's cell, with a search for lower electronic states, in our DFT code (744 atoms): 397 s on one H100.", "RPBE single point of the host alone in the dipole's cell, with a search for lower electronic states, in our DFT code (744 atoms): 197 s on one H200.", "PBEsol relaxation of the host alone in the perfect supercell, with a search for lower electronic states, in our DFT code (288 atoms): 394 s on 32 vCPUs (AMD EPYC).", "PBEsol relaxation of the defect in the perfect supercell, with a search for lower electronic states, in our DFT code (288 atoms): 34 s on one H100.", "PBEsol single point of the host alone in the perfect supercell, on a finer mesh, in our DFT code (288 atoms): 27 s on one H200.", "PBEsol single point of the defect in the perfect supercell, on a finer mesh, in our DFT code (288 atoms): 68 s on one H100.", "r²SCAN single point of the defect in the perfect supercell, with a search for lower electronic states, in our DFT code (288 atoms): 70 s on one H100.", "r²SCAN single point of the host alone in the perfect supercell, with a search for lower electronic states, in our DFT code (288 atoms): 821 s on 32 vCPUs (AMD EPYC).", "RPBE single point of the defect in the perfect supercell, with a search for lower electronic states, in our DFT code (288 atoms): 43 s on one H100.", "RPBE single point of the host alone in the perfect supercell, with a search for lower electronic states, in our DFT code (288 atoms): 510 s on 32 vCPUs (AMD EPYC)."]}